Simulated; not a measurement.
{"title": "Ordered monolayers of R–NH₂ (R = octadecyl) on bare Rh(111)", "method": "Plane-wave PAW DFT in VASP 6.6.1, at 0 K with no vibrations. rev-vdW-DF2 relaxed the structures, and r²SCAN+rVV10, optB88-vdW and BEEF-vdW are single points on those. The three vdW-DFs use VASP's recommended PAW datasets at 500 eV, and r²SCAN+rVV10 harder ones at 600 eV. The single points have real-space projectors, a dipole correction and on a metal a finer mesh of k-points than the relaxations. Smearing is Gaussian, of 0.15 eV on a metal and otherwise 0.03, and energies are extrapolated to none. At each density, rigid molecules with extended chains were packed from random starts, the learned potential PET-MAD-S with D3 relaxed and varied the best of those, and DFT relaxed the lowest few. The free molecule is the lowest of up to four conformers, with its chain extended.", "known_errors": "This kind of calculation missed our marks against measured monolayers, each of which was compared at its measured density, or else at the one with the lowest energy per molecule. For 33 layers the change of work function was off by 0.5 to 0.6 eV (69 to 87%, by the functional), mostly too negative, which is about as poor as guessing one value. Only 8 of those were measured from a clean face, and there rev-vdW-DF2 was off by 0.4 eV (56%). The tilts of 22 were off by 23° (109%), mostly too large. The thicknesses of 13 were off by 18%, and the densities of 18 by 19%, both mostly too small. The energies are unchecked. A second, harder search of 55 random layers found a packing over 0.1 eV lower for 3 of them, by up to 0.3 eV (16%). It moved their changes of work function, which depend strongly on the packing, by about 0.14 eV (12%) on average, and by up to 1.6 eV. Finer k-points moved 16 layers' energies by at most 0.02 eV (0.3% on average). The layer is a perfect crystal with at most three molecules in its cell, on a flat face. So small a cell can space the heads unevenly, which overstates a layer's crowding. A real layer has disordered chains, domains and pinholes, and may rebuild the face, as thiolates do on Cu, Ag and Au by binding adatoms. The search started from the stated form of the head, with acidic protons free to move, so another form may be lower. No barrier to forming the layer, or to its falling apart, was calculated. The energies leave out the entropy that a gas loses on binding, and any solvent, so they don't by themselves say which density forms. ", "face": {"name": "bare Rh(111)", "made": "The slab was cut from the bulk crystal, with 4 atomic layers. The lowest 2 are held at the bulk's places. It keeps the lattice constants of r²SCAN+rVV10, and was relaxed again in each layer's own cell.", "caveat": "In r²SCAN+rVV10 this slab is slightly lower with weak magnetic moments, which are probably an artefact of the functional."}, "molecule": {"formula": "C₁₈H₃₉N", "smiles": "NCCCCCCCCCCCCCCCCCC", "R": "octadecyl"}, "equation": "R–NH₂ → RNH₂*", "notation": "* marks what is on the face, and a negative energy is downhill from the clean face and the gas. A tilt is from the face's normal, and the thickness runs from the clean face's highest atom to each molecule's highest, both other than H, and is averaged over the cell's molecules. The change of work function is that of the vacuum level over the face, against that under the slab.", "layers": [{"molecules_per_nm²": 5.36, "area_per_molecule_Å²": 18.6, "molecules_in_the_cell": 1, "k_points": "10×10", "energy_of_the_equation_per_molecule_eV": {"rev-vdW-DF2": -2.34, "r²SCAN+rVV10": -2.46, "optB88-vdW": -2.94, "BEEF-vdW": -1.86}, "energy_per_area_in_rev-vdW-DF2_eV_per_nm²": -12.5, "change_of_work_function_eV": {"rev-vdW-DF2": -3.38, "r²SCAN+rVV10": -3.4, "optB88-vdW": -3.37, "BEEF-vdW": -3.3}, "work_function_of_the_clean_slab_eV": {"rev-vdW-DF2": 5.46, "r²SCAN+rVV10": 5.25, "optB88-vdW": 5.47, "BEEF-vdW": 5.37}, "tilt_of_each_tail_degrees": [3], "thickness_Å": 25.0, "gauche_bonds_within_the_cell's_tails": 0, "each_molecule's_bonds_to_the_face_Å": ["N–Rh 2.16"], "packings_relaxed_with_the_potential": 61, "DFT's_other_packings_above_it_eV_per_molecule": [0.0, 0.0]}, {"molecules_per_nm²": 4.6, "area_per_molecule_Å²": 21.7, "molecules_in_the_cell": 2, "k_points": "5×9", "energy_of_the_equation_per_molecule_eV": {"rev-vdW-DF2": -2.48, "r²SCAN+rVV10": -2.64, "optB88-vdW": -3.1, "BEEF-vdW": -1.76}, "energy_per_area_in_rev-vdW-DF2_eV_per_nm²": -11.4, "change_of_work_function_eV": {"rev-vdW-DF2": -3.14, "r²SCAN+rVV10": -3.16, "optB88-vdW": -3.12, "BEEF-vdW": -3.06}, "work_function_of_the_clean_slab_eV": {"rev-vdW-DF2": 5.46, "r²SCAN+rVV10": 5.25, "optB88-vdW": 5.46, "BEEF-vdW": 5.36}, "tilt_of_each_tail_degrees": [37, 37], "thickness_Å": 20.5, "gauche_bonds_within_the_cell's_tails": 0, "each_molecule's_bonds_to_the_face_Å": ["N–Rh 2.18", "N–Rh 2.17"], "packings_relaxed_with_the_potential": 80, "DFT's_other_packings_above_it_eV_per_molecule": [0.03, 0.04]}, {"molecules_per_nm²": 4.02, "area_per_molecule_Å²": 24.9, "molecules_in_the_cell": 1, "k_points": "9×9", "energy_of_the_equation_per_molecule_eV": {"rev-vdW-DF2": -2.61, "r²SCAN+rVV10": -2.81, "optB88-vdW": -3.23, "BEEF-vdW": -1.78}, "energy_per_area_in_rev-vdW-DF2_eV_per_nm²": -10.5, "change_of_work_function_eV": {"rev-vdW-DF2": -2.88, "r²SCAN+rVV10": -2.9, "optB88-vdW": -2.87, "BEEF-vdW": -2.79}, "work_function_of_the_clean_slab_eV": {"rev-vdW-DF2": 5.49, "r²SCAN+rVV10": 5.24, "optB88-vdW": 5.46, "BEEF-vdW": 5.35}, "tilt_of_each_tail_degrees": [47], "thickness_Å": 17.8, "gauche_bonds_within_the_cell's_tails": 0, "each_molecule's_bonds_to_the_face_Å": ["N–Rh 2.15"], "packings_relaxed_with_the_potential": 74, "DFT's_other_packings_above_it_eV_per_molecule": [0.03, 0.05]}], "between_the_densities": {"molecules_per_nm²_with_the_lowest_energy_per_molecule": {"rev-vdW-DF2": 4.02, "r²SCAN+rVV10": 4.02, "optB88-vdW": 4.02, "BEEF-vdW": 5.36}, "one_density_is_within_0.05_eV_of_the_lowest_in_every_method": false, "energy_of_each_added_molecule_eV": {"from 4.02 to 4.60 per nm²": {"rev-vdW-DF2": -1.6, "r²SCAN+rVV10": -1.4, "optB88-vdW": -2.2, "BEEF-vdW": -1.7}, "from 4.60 to 5.36 per nm²": {"rev-vdW-DF2": -1.5, "r²SCAN+rVV10": -1.3, "optB88-vdW": -2.0, "BEEF-vdW": -2.5}}, "note": "An added molecule's energy is a small difference between two layers, which magnifies their errors several times."}, "structure_of_one_layer": {"molecules_per_nm²": 4.6, "cell_Å": [[-6.696, -6.959, 0.0], [4.018, -2.32, 0.0], [0.0, 0.0, 48.0]], "atoms_Å": ["Rh 2.68 -3.09 1.00 held", "Rh 0.00 -1.55 3.19 held", "Rh 1.34 -2.31 5.38", "Rh 2.68 -3.10 7.53", "Rh 0.00 -3.09 1.00 held", "Rh 1.34 -3.87 3.19 held", "Rh -1.34 -2.32 5.37", "Rh -0.00 -3.09 7.53", "Rh -2.68 -7.73 1.00 held", "Rh -5.36 -6.19 3.19 held", "Rh -4.02 -6.96 5.36", "Rh -2.66 -7.72 7.51", "Rh 1.34 -0.77 1.00 held", "Rh 2.68 -1.55 3.19 held", "Rh 0.01 -0.01 5.37", "Rh 1.34 -0.78 7.64", "Rh -1.34 -5.41 1.00 held", "Rh 0.00 -6.19 3.19 held", "Rh -2.67 -4.63 5.36", "Rh -1.35 -5.43 7.51", "Rh -4.02 -5.41 1.00 held", "Rh -2.68 -6.19 3.19 held", "Rh -1.34 -6.96 5.33", "Rh -4.02 -5.40 7.50", "Rh -2.68 -3.09 1.00 held", "Rh -1.34 -3.87 3.19 held", "Rh 0.01 -4.64 5.38", "Rh -2.70 -3.09 7.64", "N -5.10 -7.43 9.78", "C -4.68 -8.49 10.73", "C -5.85 -8.97 11.58", "C -5.41 -9.93 12.69", "C -6.55 -10.29 13.64", "C -6.14 -11.26 14.75", "C -7.29 -11.61 15.70", "C -6.90 -12.60 16.80", "C -8.05 -12.94 17.75", "C -7.66 -13.93 18.84", "C -8.80 -14.27 19.80", "C -8.40 -15.26 20.89", "C -9.54 -15.59 21.86", "C -9.13 -16.58 22.95", "C -10.27 -16.92 23.91", "C -9.86 -17.90 25.02", "C -10.99 -18.26 25.98", "C -10.56 -19.24 27.07", "C -11.70 -19.61 28.02", "H -5.94 -6.94 10.10", "H -4.36 -6.71 9.67", "H -3.88 -8.10 11.39", "H -4.26 -9.32 10.13", "H -6.34 -8.09 12.05", "H -6.60 -9.44 10.92", "H -4.59 -9.47 13.27", "H -4.99 -10.85 12.24", "H -7.39 -10.74 13.06", "H -6.95 -9.37 14.09", "H -5.31 -10.82 15.33", "H -5.74 -12.19 14.30", "H -8.13 -12.02 15.12", "H -7.68 -10.68 16.16", "H -6.05 -12.18 17.38", "H -6.52 -13.53 16.33", "H -8.42 -12.01 18.22", "H -8.90 -13.35 17.16", "H -7.28 -14.87 18.37", "H -6.80 -13.52 19.42", "H -9.17 -13.33 20.27", "H -9.65 -14.67 19.22", "H -8.03 -16.19 20.42", "H -7.54 -14.85 21.46", "H -10.40 -16.00 21.29", "H -9.90 -14.65 22.33", "H -8.28 -16.16 23.53", "H -8.76 -17.51 22.48", "H -11.12 -17.35 23.34", "H -10.66 -15.99 24.37", "H -9.46 -18.82 24.55", "H -9.02 -17.46 25.59", "H -11.83 -18.69 25.40", "H -11.38 -17.34 26.44", "H -10.16 -20.15 26.60", "H -9.73 -18.80 27.64", "H -12.54 -20.07 27.47", "H -12.09 -18.72 28.54", "H -11.37 -20.33 28.79", "N 1.42 -5.59 9.79", "C 0.23 -5.88 10.62", "C 0.53 -6.87 11.74", "C -0.69 -7.21 12.60", "C -0.36 -8.22 13.70", "C -1.55 -8.57 14.61", "C -1.17 -9.57 15.71", "C -2.32 -9.90 16.66", "C -1.93 -10.90 17.76", "C -3.07 -11.23 18.72", "C -2.67 -12.23 19.81", "C -3.80 -12.56 20.78", "C -3.40 -13.56 21.87", "C -4.54 -13.89 22.84", "C -4.14 -14.87 23.94", "C -5.30 -15.20 24.89", "C -4.91 -16.16 26.01", "C -6.09 -16.54 26.92", "C -5.71 -17.49 28.05", "H 1.93 -4.76 10.11", "H 2.08 -6.38 9.82", "H -0.56 -6.29 9.95", "H -0.15 -4.92 11.03", "H 0.93 -7.80 11.28", "H 1.34 -6.48 12.39", "H -1.50 -7.61 11.95", "H -1.09 -6.29 13.06", "H 0.46 -7.82 14.33", "H 0.03 -9.15 13.25", "H -2.37 -8.98 14.00", "H -1.94 -7.64 15.07", "H -0.33 -9.16 16.30", "H -0.80 -10.50 15.25", "H -3.18 -10.31 16.08", "H -2.70 -8.97 17.13", "H -1.56 -11.83 17.29", "H -1.07 -10.49 18.33", "H -3.43 -10.30 19.20", "H -3.93 -11.63 18.15", "H -2.30 -13.16 19.33", "H -1.80 -11.82 20.38", "H -4.16 -11.63 21.25", "H -4.66 -12.97 20.21", "H -2.54 -13.15 22.44", "H -3.03 -14.49 21.40", "H -5.39 -14.30 22.27", "H -4.90 -12.95 23.30", "H -3.30 -14.46 24.52", "H -3.77 -15.81 23.48", "H -5.69 -14.26 25.33", "H -6.13 -15.63 24.31", "H -4.11 -15.71 26.63", "H -4.48 -17.09 25.58", "H -6.53 -15.62 27.34", "H -6.89 -16.99 26.30", "H -4.95 -17.04 28.71", "H -5.28 -18.43 27.65", "H -6.58 -17.76 28.66"]}, "run_times": ["rev-vdW-DF2 relaxation of a molecule in VASP, with the learned potential PET-MAD-S choosing the steps, 2 runs (58 atoms): 467 to 495 s each on 32 vCPUs (AMD EPYC).", "single points of a molecule in VASP, in rev-vdW-DF2, optB88-vdW, BEEF-vdW (58 atoms): 461 s on 32 vCPUs (AMD EPYC).", "single points of a molecule in VASP, in r²SCAN+rVV10 (58 atoms): 605 s on 32 vCPUs (AMD EPYC).", "search over packings with the learned potential PET-MAD-S and D3, 2 runs (70 to 74 atoms): 364 to 478 s each on 16 vCPUs (AMD EPYC).", "rev-vdW-DF2 relaxation in VASP, with the learned potential PET-MAD-S choosing the steps, 9 runs (70 to 144 atoms): 1,246 to 7,712 s each on 32 vCPUs (AMD EPYC).", "rev-vdW-DF2 relaxation in VASP, with the learned potential PET-MAD-S choosing the steps, 7 runs (12 to 28 atoms): 615 to 4,602 s each on 16 vCPUs (AMD EPYC, Intel Xeon).", "single points in VASP, in rev-vdW-DF2, optB88-vdW, BEEF-vdW, 4 runs (70 to 144 atoms): 2,240 to 6,821 s each on 32 vCPUs (AMD EPYC, Intel Xeon).", "single points in VASP, in r²SCAN+rVV10, 6 runs (12 to 144 atoms): 2,230 to 15,701 s each on 32 vCPUs (AMD EPYC, Intel Xeon).", "single points in VASP, in rev-vdW-DF2, with spin, 3 runs (70 to 144 atoms): 1,244 to 3,219 s each on 32 vCPUs (AMD EPYC).", "single points in VASP, in rev-vdW-DF2, optB88-vdW, BEEF-vdW, 4 runs (12 to 28 atoms): 2,897 to 7,260 s each on 16 vCPUs (AMD EPYC, Intel Xeon).", "search over packings with the learned potential PET-MAD-S and D3 (144 atoms): 777 s on 32 vCPUs (Intel Xeon)."]}